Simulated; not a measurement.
{"series": "Reactions with N2H4 in the gas: protolysis, by its H–NH2NH, at a precursor's Br", "what_changes": "the precursor, which may be a fragment of one or the product of its earlier exchanges, and may never have been made", "about": "These values are gathered from the members' own records, and the series may have further members that aren't given here. A pair of members is compared in the methods that have both. The methods disagree on it if two put it in opposite orders, each by more than any stated margin, and it's otherwise too close to tell if one is within that margin. Signs are counted likewise. A percentage is null where the mean size is within the margin. Agreement between methods doesn't show that they're right.", "quantities": [{"quantity": "the reaction's enthalpy at 298 K, in kJ/mol", "methods_and_checks": ["Single points in def2-TZVPD in PySCF, on ωB97X-D3(BJ) structures (or in a few cases ωB97X-V's) that the learned potential OrbMol-v2 proposed, with harmonic thermal terms. Each is one reaction of free molecules in the gas, which was listed by rule, and the pair may react faster in another way. Against measurements on small molecules, ωB97M-V missed three of our five marks. Its reaction enthalpies are off by 7 kJ/mol on average (8%) in 27 cases with no transition metal, which passed, and by 20 (24%) in 14 with one, which missed. Its 16 rates of abstraction are off threefold on average, which passed. Its 12 other rates are off twentyfold, and their changes between like cases by 106%, which missed. The worst are its only two of transition metals: Ti(NMe2)4 with NH3 is ten million times too slow, for no known reason, and Fe(CO)4 with H2, which changes spin, 20,000 times too fast. Its 20 activation energies are off by 7 kJ/mol (42%), which missed. In that order CCSD(T), which lacks that Ti case, is off by 6%, 16%, elevenfold, eightfold and 21%. Four more cases have no calculated rate. Nearly all the rates are of silanes and germanes, and none is of Mo, W, Ru, Rh or Ir, nor of an exchange between centres, a silylation, an addition to an oxo or a transfer of O."], "members": [{"member": "BBr3 + N2H4 → BBr2NHNH2 + HBr", "note": "Its own record has doubts.", "ωB97M-V": -81.5, "PW6B95-D3(BJ)": -77.3, "PBE0-D3(BJ)": -76.6, "r²SCAN-D4": -77.4}, {"member": "MoBr4 + N2H4 → Mo(NH2NH)Br3 + HBr (MoBr4 as a triplet) (Mo(NH2NH)Br3 as a triplet)", "note": "Its own record has doubts.", "ωB97M-V": -12.1, "PW6B95-D3(BJ)": 0.7, "PBE0-D3(BJ)": -2.3, "r²SCAN-D4": -1.2}, {"member": "MoO2Br2 + N2H4 → MoO2(NH2NH)Br + HBr", "ωB97M-V": 14.0, "PW6B95-D3(BJ)": 20.1, "PBE0-D3(BJ)": 19.2, "r²SCAN-D4": 17.4}, {"member": "NbBr5 + N2H4 → Nb(NH2NH)Br4 + HBr", "note": "Its own record has doubts.", "ωB97M-V": -51.1, "PW6B95-D3(BJ)": -37.2, "PBE0-D3(BJ)": -38.6, "r²SCAN-D4": -36.3}, {"member": "ScBr3 + N2H4 → Sc(NH2NH)Br2 + HBr", "note": "Its own record has doubts.", "ωB97M-V": 15.0, "PW6B95-D3(BJ)": 20.5, "PBE0-D3(BJ)": 20.8, "r²SCAN-D4": 18.5}, {"member": "SiBr4 + N2H4 → SiBr3NHNH2 + HBr", "ωB97M-V": 1.7, "PW6B95-D3(BJ)": 6.5, "PBE0-D3(BJ)": 6.1, "r²SCAN-D4": 1.9}, {"member": "TaBr5 + N2H4 → Ta(NH2NH)Br4 + HBr", "note": "Its own record has doubts.", "ωB97M-V": -39.7, "PW6B95-D3(BJ)": -29.3, "PBE0-D3(BJ)": -29.5, "r²SCAN-D4": -29.0}, {"member": "TiBr4 + N2H4 → Ti(NH2NH)Br3 + HBr", "note": "Its own record has doubts.", "ωB97M-V": -8.8, "PW6B95-D3(BJ)": 1.1, "PBE0-D3(BJ)": -0.3, "r²SCAN-D4": 2.2}, {"member": "WBr5 + N2H4 → W(NH2NH)Br4 + HBr", "note": "Its own record has doubts.", "ωB97M-V": -56.6, "PW6B95-D3(BJ)": -42.5, "PBE0-D3(BJ)": -45.2, "r²SCAN-D4": -47.2}], "agreement": {"margin": 4.0, "all methods": {"on_each_member's_sign": {"agree": 6, "disagree": 0, "too_close_to_tell": 3}, "on_each_pair's_order": {"agree": 32, "disagree": 0, "too_close_to_tell": 4}}, "PW6B95-D3(BJ) against ωB97M-V": {"on_each_member's_sign": {"agree": 6, "disagree": 0, "too_close_to_tell": 3}, "on_each_pair's_order": {"agree": 34, "disagree": 0, "too_close_to_tell": 2}, "mean_difference": 9.08, "mean_absolute_difference_as_percent_of_the_mean_size": 29.1, "mean_absolute_difference_in_changes_between_members_as_percent_of_their_mean_size": 11.7}, "PBE0-D3(BJ) against ωB97M-V": {"on_each_member's_sign": {"agree": 6, "disagree": 0, "too_close_to_tell": 3}, "on_each_pair's_order": {"agree": 34, "disagree": 0, "too_close_to_tell": 2}, "mean_difference": 8.08, "mean_absolute_difference_as_percent_of_the_mean_size": 25.9, "mean_absolute_difference_in_changes_between_members_as_percent_of_their_mean_size": 9.0}, "r²SCAN-D4 against ωB97M-V": {"on_each_member's_sign": {"agree": 6, "disagree": 0, "too_close_to_tell": 3}, "on_each_pair's_order": {"agree": 32, "disagree": 0, "too_close_to_tell": 4}, "mean_difference": 7.56, "mean_absolute_difference_as_percent_of_the_mean_size": 24.2, "mean_absolute_difference_in_changes_between_members_as_percent_of_their_mean_size": 14.0}}}, {"quantity": "the enthalpy of the fastest path's highest saddle over the free reactants at 298 K, in kJ/mol", "methods_and_checks": ["Single points in def2-TZVPD in PySCF, on ωB97X-D3(BJ) structures (or in a few cases ωB97X-V's) that the learned potential OrbMol-v2 proposed, with harmonic thermal terms. Each is one reaction of free molecules in the gas, which was listed by rule, and the pair may react faster in another way. Against measurements on small molecules, ωB97M-V missed three of our five marks. Its reaction enthalpies are off by 7 kJ/mol on average (8%) in 27 cases with no transition metal, which passed, and by 20 (24%) in 14 with one, which missed. Its 16 rates of abstraction are off threefold on average, which passed. Its 12 other rates are off twentyfold, and their changes between like cases by 106%, which missed. The worst are its only two of transition metals: Ti(NMe2)4 with NH3 is ten million times too slow, for no known reason, and Fe(CO)4 with H2, which changes spin, 20,000 times too fast. Its 20 activation energies are off by 7 kJ/mol (42%), which missed. In that order CCSD(T), which lacks that Ti case, is off by 6%, 16%, elevenfold, eightfold and 21%. Four more cases have no calculated rate. Nearly all the rates are of silanes and germanes, and none is of Mo, W, Ru, Rh or Ir, nor of an exchange between centres, a silylation, an addition to an oxo or a transfer of O."], "members": [{"member": "BBr3 + N2H4 → BBr2NHNH2 + HBr", "note": "Its own record has doubts.", "ωB97M-V": -19.9, "PW6B95-D3(BJ)": -15.7, "PBE0-D3(BJ)": -29.4, "r²SCAN-D4": -32.7}, {"member": "MoBr4 + N2H4 → Mo(NH2NH)Br3 + HBr (MoBr4 as a triplet) (Mo(NH2NH)Br3 as a triplet)", "note": "Its own record has doubts.", "ωB97M-V": -21.8, "PW6B95-D3(BJ)": -10.7, "PBE0-D3(BJ)": -18.0, "r²SCAN-D4": -14.4}, {"member": "MoO2Br2 + N2H4 → MoO2(NH2NH)Br + HBr", "ωB97M-V": 3.2, "PW6B95-D3(BJ)": 9.5, "PBE0-D3(BJ)": -4.3, "r²SCAN-D4": -4.8}, {"member": "NbBr5 + N2H4 → Nb(NH2NH)Br4 + HBr", "note": "Its own record has doubts.", "ωB97M-V": -40.9, "PW6B95-D3(BJ)": -37.0, "PBE0-D3(BJ)": -43.6, "r²SCAN-D4": -41.5}, {"member": "ScBr3 + N2H4 → Sc(NH2NH)Br2 + HBr", "note": "Its own record has doubts.", "ωB97M-V": -20.2, "PW6B95-D3(BJ)": -16.4, "PBE0-D3(BJ)": -20.9, "r²SCAN-D4": -26.1}, {"member": "SiBr4 + N2H4 → SiBr3NHNH2 + HBr", "ωB97M-V": 33.1, "PW6B95-D3(BJ)": 35.8, "PBE0-D3(BJ)": 27.7, "r²SCAN-D4": 26.3}, {"member": "TaBr5 + N2H4 → Ta(NH2NH)Br4 + HBr", "note": "Its own record has doubts.", "ωB97M-V": -30.6, "PW6B95-D3(BJ)": -27.8, "PBE0-D3(BJ)": -34.0, "r²SCAN-D4": -32.7}, {"member": "TiBr4 + N2H4 → Ti(NH2NH)Br3 + HBr", "note": "Its own record has doubts.", "ωB97M-V": -11.4, "PW6B95-D3(BJ)": -7.0, "PBE0-D3(BJ)": -23.9, "r²SCAN-D4": -26.4}, {"member": "WBr5 + N2H4 → W(NH2NH)Br4 + HBr", "note": "Its own record has doubts.", "ωB97M-V": -27.2, "PW6B95-D3(BJ)": -20.7, "PBE0-D3(BJ)": -29.3, "r²SCAN-D4": -33.1}], "agreement": {"margin": 4.0, "all methods": {"on_each_member's_sign": {"agree": 8, "disagree": 1}, "on_each_pair's_order": {"agree": 28, "disagree": 1, "too_close_to_tell": 7}}, "PW6B95-D3(BJ) against ωB97M-V": {"on_each_member's_sign": {"agree": 8, "disagree": 0, "too_close_to_tell": 1}, "on_each_pair's_order": {"agree": 31, "disagree": 0, "too_close_to_tell": 5}, "mean_difference": 5.08, "mean_absolute_difference_as_percent_of_the_mean_size": 21.9, "mean_absolute_difference_in_changes_between_members_as_percent_of_their_mean_size": 11.7}, "PBE0-D3(BJ) against ωB97M-V": {"on_each_member's_sign": {"agree": 8, "disagree": 0, "too_close_to_tell": 1}, "on_each_pair's_order": {"agree": 29, "disagree": 1, "too_close_to_tell": 6}, "mean_difference": -4.44, "mean_absolute_difference_as_percent_of_the_mean_size": 22.9, "mean_absolute_difference_in_changes_between_members_as_percent_of_their_mean_size": 24.4}, "r²SCAN-D4 against ωB97M-V": {"on_each_member's_sign": {"agree": 8, "disagree": 0, "too_close_to_tell": 1}, "on_each_pair's_order": {"agree": 28, "disagree": 1, "too_close_to_tell": 7}, "mean_difference": -5.52, "mean_absolute_difference_as_percent_of_the_mean_size": 31.0, "mean_absolute_difference_in_changes_between_members_as_percent_of_their_mean_size": 32.2}}}]}